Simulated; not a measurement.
{"formula": "Rb6PoO6", "space_group": "R-3", "property": "band gap", "method": {"name": "HSE06, without phonons or spin–orbit coupling, but for the values that name the coupling", "program": "dft", "known_error": "In our tests on 150 semiconductors to which it gave 1 to 4 eV, HSE06 missed the measured gap by 0.3 eV on average, and was up to about 1 eV too narrow in ionic ones."}, "notes": ["The change that spin–orbit coupling makes to the gap is from HSE06 made self-consistent with it.", "Coordinates of k are in the reciprocal axes of the conventional cell.", "The remaining notes are on the crystal's structure and ground state.", "Nearly all the compounds of Po from which the hull is built are copies of like elements' compounds, so a missing competing phase is likelier than usual."], "structure": {"cell": {"a": 10.456, "c": 8.807}, "sites": [["Rb", "18f", 0.0458, 0.2551, 0.6644], ["Po", "3a", 0, 0, 0], ["O", "18f", 0.0331, 0.1778, 0.1379]], "relaxed_in": "r²SCAN", "starting_structure": "a guess, made by putting other elements into another crystal's structure, with its cell estimated from like compounds, by learned potentials and a fit to DFT's volumes"}, "values": {"band_gap_eV": 2.52, "gap_type": "indirect, but nearly direct", "valence_top_at": "zone-boundary point k = (0.5, 0, 0.5)", "conduction_bottom_at": "Γ", "least_direct_gap_eV": 2.54, "least_direct_gap_at": "Γ", "band_gap_with_spin_orbit_eV": 2.54, "least_direct_gap_with_spin_orbit_eV": 2.56}, "ground_state": {"method": "r²SCAN", "program": "dft", "energy_above_hull_meV_per_atom": 0, "band_gap_eV": 1.55, "band_gap_with_spin_orbit_eV": 1.57, "magnetic_order": "none"}, "run_times": {"this_property": ["HSE06 single point with band energies, 2 runs (13 atoms): 21 s (3×3×3 k-mesh, bands at 1 k-point) and 69 s (54 k-points, bands at 2 k-points) on 16 vCPUs (Intel Xeon).", "HSE06+SOC single point with band energies (13 atoms, 3×3×3 k-mesh, bands at 1 k-point): 6.1 min on 16 vCPUs (Intel Xeon).", "Together these used 2.0 vCPU-hours."]}}